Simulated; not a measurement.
{"property": "binding of a point defect to a dislocation", "host": "Ag", "host_structure": "fcc", "dislocation": "1/2⟨110⟩ edge dislocation", "burgers_vector": "1/2⟨110⟩, 2.87 Å long", "line": "⟨112⟩", "glide_plane": "{111}", "defect": "Ir in place of Ag", "series": ["Substitutes for Ag, and its vacancy, at the 1/2⟨110⟩ edge dislocation in Ag, by defect", "Ir in place of Ag at the dislocations of Ag, by dislocation", "Substitutional Ir at the 1/2⟨110⟩ edge dislocation in fcc elements, by host"], "definition": "The defect's energy in the perfect crystal less that at its best place found at the core, each over the same cell without it, so that a positive value means attraction. The defect is defined by the atoms added and removed, and may take any shape.", "cell": "A periodic cell of 744 atoms, 9.9 Å long along the line, has two straight dislocations of opposite sign. Each lies 25 Å from the nearest other, and the cell was strained to cancel its mean normal stresses across the line, which leaves shear stresses of up to 0.5 GPa. Like dislocations repeat every 45 Å on a glide plane, which makes a split or spread core narrower than a lone one. One dislocation takes the defect.", "method": "Plane-wave PAW DFT in our DFT code, at 0 K, with no vibrations or spin–orbit coupling. Every run has a cutoff of 330 eV (the middle of its fade, and below the program's default for many elements), with our DFT code's larger frozen core for Ag, and Gaussian smearing of 0.25 eV. PBEsol relaxed the structures, at its own lattice. The values in r²SCAN and RPBE are single points on those, scaled to each one's own volume. Each supercell's energy follows our DFT code's search for lower electronic states, magnetic ones included. The reference is a perfect supercell of 288 atoms with the same length along the line. Forces are under 0.02 eV/Å, with the atoms over 11 Å across the line from the defect held, on a 1×1×2 k-mesh that is shifted by a quarter step. Half-shifted meshes of 2×2×6 and 3×3×6 in the two cells, run from the same moments with no new search, change PBEsol's binding by -0.08 eV, which is added to each method's value. They also decide between places within 0.08 eV.", "search": "At the core the learned potential PET-MAD made 39 relaxations, from unlike sites and from random leaps. DFT relaxed 5 structures: the lowest of those and some sites picked for their strain or bonding. The perfect crystal was searched likewise, with 1 in DFT.", "known_errors": "This kind of calculation narrowly missed its check against measurements. r²SCAN gave 9 of 13 bindings within a factor of 1.5 (median error 18%), while H in Al, N in Fe, O in Ta and Ag in Al were 36 to 70% too weak. Differences between like cases had 13 of 16 signs right, but a median error of 53%, where 50% was allowed. That covers only the hosts Al, Fe, Ni, Cu, Ag, Ta and W. In a test with embedded-atom potentials, this cell bound a vacancy 16% more strongly in Al and 26% more strongly in Cu than a cell over twice as wide. In 5 DFT repeats, a line at least half as long again changed the binding by 0.015 eV (3%) on average. In 11 random cases, a search twice as wide and from another seed changed none by over 0.03 eV (3%). On nine bindings in Al, Cu, Mo and W, eight of them in smaller cells, r²SCAN in VASP differed by 0.012 eV (2%) on average, and by at most 0.035 eV (9%). On 27 in Al, Nb and Ta it differed by 0.029 eV (4%) on average, and most for Fe, whose moments differed too: by 0.12 eV (14%) in Ta, and by 0.23 eV in Nb, where our DFT code found no binding. In 58 tests of r²SCAN, PBEsol and RPBE on small cells, these settings gave forces within 0.5% of those at 600 eV with the default cores.", "binding_energy_eV": {"PBEsol": 0.05, "r²SCAN": 0.03, "RPBE": 0.03}, "agreement": "At least one is within 0.03 eV of zero, so the sign is unsure. They span 0.02 eV, or 55% of their mean size.", "by_place": {"about": "PBEsol's binding at each unlike place that it relaxed, on the relaxations' mesh, plus the finer meshes' change of the best place's binding. So the other rows can be 0.1 eV off.", "columns": ["x from the core's middle (Å)", "y", "the clean site's volume (% over the crystal's)", "nearest atoms", "binding (eV)"], "rows": [[-5.5, -3.2, -2.1, "12 Ag at 2.76–2.86 Å", 0.05], [-2.8, -5.6, -1.3, "12 Ag at 2.77–2.87 Å", 0.03], [18.1, -0.4, 0.0, "12 Ag at 2.82–2.85 Å", 0.0, "between the dislocations"], [-5.4, -0.9, -2.0, "11 Ag at 2.71–2.87 Å", -0.01], [-6.1, 1.6, 5.7, "12 Ag at 2.75–3.21 Å", -0.19]]}, "structures_in_PBEsol": {"about": "Of the main states. Atoms are given in Å from the guest, with z along the line, and at the core y normal to {111}. The crystal's nearest neighbours are 2.87 Å apart. A Löwdin charge depends on its basis, and suits only a comparison of the two places.", "clean_core": {"atoms_unlike_the_crystal's_by_common_neighbour_analysis_in_4.96_ang_of_line": {"hcp": 12, "other": 9}}, "at_the_core": {"ang_from_the_core's_middle": 6.4, "side": "the extra half-plane's (compressed)", "clean_site's_Voronoi_volume_percent_over_the_crystal's": -2.1, "nearest_atoms": "12 Ag at 2.76–2.86 Å", "ang_off_its_site": 0.0, "host_atoms_that_moved_over_0.3_bonds": 0, "Lowdin_charge_e": -0.43, "moment_added_to_the_cell_muB": 0.0, "atoms": ["Ir 0.00 0.00 0.00", "Ag 2.76 -0.02 -0.07", "Ag -2.76 0.10 0.07", "Ag 1.38 -0.01 2.42", "Ag -1.38 0.04 -2.42", "Ag -1.43 -2.29 -0.78", "Ag 1.43 2.33 0.73", "Ag -1.27 2.37 0.88", "Ag 1.35 -2.35 -0.83", "Ag 1.38 -0.02 -2.50", "Ag -0.04 -2.33 1.65", "Ag -1.37 0.04 2.50", "Ag 0.08 2.33 -1.65", "Ag -2.65 2.49 -1.54", "Ag 2.76 -2.40 1.63", "Ag -2.84 -2.26 1.72", "Ag -0.04 -2.36 -3.31", "Ag 0.08 2.37 3.30", "Ag 2.81 2.38 -1.82"]}, "in_the_perfect_crystal": {"nearest_atoms": "12 Ag at 2.83–2.84 Å", "ang_off_its_site": 0.0, "host_atoms_that_moved_over_0.3_bonds": 0, "Lowdin_charge_e": -0.42, "moment_added_to_the_cell_muB": 0.0, "atoms": ["Ir 0.00 0.00 0.00", "Ag 0.00 -2.31 1.63", "Ag 0.00 2.31 -1.63", "Ag -2.83 0.00 0.00", "Ag 2.83 0.00 0.00", "Ag -1.41 2.31 0.82", "Ag 1.42 2.31 0.82", "Ag 1.41 -2.31 -0.83", "Ag -1.42 -2.31 -0.82", "Ag 1.42 0.00 2.46", "Ag -1.41 0.00 2.46", "Ag 1.41 0.00 -2.46", "Ag -1.42 0.00 -2.46", "Ag 2.87 -2.34 1.65", "Ag -2.87 -2.35 1.66", "Ag -2.87 2.35 -1.66", "Ag 2.87 2.35 -1.66", "Ag 0.00 2.34 3.33", "Ag 0.00 -2.34 -3.33"]}}, "run_times": ["PBEsol relaxation of the host alone in the dipole's cell, with a search for lower electronic states, in our DFT code (744 atoms): 207 s on one H200.", "a search of a defect's sites and shapes, with the learned potential PET-MAD, 2 runs (288 to 744 atoms): 93 to 98 s each on 16 vCPUs (Intel Xeon).", "PBEsol relaxation of the defect in the dipole's cell, with a search for lower electronic states, in our DFT code, 5 runs (744 atoms): 238 to 245 s each on one H100.", "PBEsol single point of the host alone in the dipole's cell, on a finer mesh, in our DFT code (744 atoms): 96 s on one H200.", "PBEsol single point of the defect in the dipole's cell, on a finer mesh, in our DFT code, 3 runs (744 atoms): 245 to 246 s each on one H100.", "r²SCAN single point of the defect in the dipole's cell, with a search for lower electronic states, in our DFT code (744 atoms): 362 s on one H100.", "r²SCAN single point of the host alone in the dipole's cell, with a search for lower electronic states, in our DFT code (744 atoms): 300 s on one H100.", "RPBE single point of the defect in the dipole's cell, with a search for lower electronic states, in our DFT code (744 atoms): 228 s on one H100.", "RPBE single point of the host alone in the dipole's cell, with a search for lower electronic states, in our DFT code (744 atoms): 197 s on one H200.", "PBEsol relaxation of the host alone in the perfect supercell, with a search for lower electronic states, in our DFT code (288 atoms): 394 s on 32 vCPUs (AMD EPYC).", "PBEsol relaxation of the defect in the perfect supercell, with a search for lower electronic states, in our DFT code (288 atoms): 41 s on one H100.", "PBEsol single point of the host alone in the perfect supercell, on a finer mesh, in our DFT code (288 atoms): 27 s on one H200.", "PBEsol single point of the defect in the perfect supercell, on a finer mesh, in our DFT code (288 atoms): 32 s on one H100.", "r²SCAN single point of the defect in the perfect supercell, with a search for lower electronic states, in our DFT code (288 atoms): 48 s on one H100.", "r²SCAN single point of the host alone in the perfect supercell, with a search for lower electronic states, in our DFT code (288 atoms): 821 s on 32 vCPUs (AMD EPYC).", "RPBE single point of the defect in the perfect supercell, with a search for lower electronic states, in our DFT code (288 atoms): 31 s on one H100.", "RPBE single point of the host alone in the perfect supercell, with a search for lower electronic states, in our DFT code (288 atoms): 510 s on 32 vCPUs (AMD EPYC)."]}